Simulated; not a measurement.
{"material": "amorphous As₂₉Si₁₃Ge₅S₅₃", "family": "chalcogenide glasses", "design": {"Ge": 5, "As": 29, "Sb": 0, "Si": 13, "Ga": 0, "chalcogens": {"S": 100}}, "nominal_atomic_percent": {"As": 29, "Si": 13, "Ge": 5, "S": 53.0}, "method": "One small cell of this glass, which a learned potential quenched from the melt. r²SCAN-D3 in the DFT code relaxed the atoms without spin, in a cell whose volume the potential had set, and HSE06 was run on the result. A gap lies between a cell's highest filled and lowest empty levels at Γ. The gap without tail states leaves about four orbitals per hundred atoms out of each band. The formation energy is from the elements' crystals, with no correction. The quench is many orders of magnitude faster than any real melt's, and the glass has no hydrogen or pores, so a deposited film may be denser or lighter. This composition may crystallise or unmix when it is really melted. In tests r²SCAN-D3 lowered the potential's resting cells by 20 to 75 meV/atom, so the potential's structures are approximate.", "check_against_measurements": "None of these values has been checked against measurements.", "atoms_in_the_cell": {"As": 24, "Ge": 4, "S": 44, "Si": 11}, "shows_crystalline_order": false, "formation_energy_ev_per_atom": -0.269, "r2scan_gap_ev": 0.506, "r2scan_gap_without_tail_states_ev": 1.947, "hse06_gap_ev": 0.88, "hse06_gap_without_tail_states_ev": 2.47, "relaxation": {"converged": true, "steps": 15, "energy_change_ev": -1.562, "largest_force_left_ev_per_angstrom": 0.045}, "structure_from_the_learned_potential": {"cubic_cell_side_angstrom": 13.453, "positions_angstrom": {"As": [[9.969, 12.236, 4.561], [9.663, 8.716, 6.651], [4.747, 7.013, 3.273], [1.242, 11.099, 12.2], [2.45, 2.002, 2.873], [6.352, 8.781, 3.866], [10.336, 4.633, 0.631], [4.917, 7.265, 9.295], [12.928, 6.789, 1.582], [9.025, 11.654, 10.278], [10.53, 6.797, 5.48], [11.129, 1.028, 4.267], [7.232, 8.366, 6.953], [6.177, 4.856, 3.133], [0.213, 13.218, 1.328], [8.897, 0.721, 10.848], [12.388, 3.362, 13.268], [8.394, 7.875, 2.813], [9.173, 0.615, 0.981], [8.438, 5.743, 4.057], [4.984, 5.511, 5.204], [6.957, 2.32, 3.689], [7.324, 7.86, 9.385], [1.319, 11.007, 2.055]], "Ge": [[7.662, 10.245, 12.652], [4.518, 5.338, 10.755], [9.49, 0.747, 7.361], [8.516, 5.764, 9.087]], "S": [[13.261, 12.784, 12.603], [3.003, 11.761, 8.96], [2.146, 0.899, 0.932], [6.034, 1.615, 1.735], [0.114, 10.235, 10.411], [13.36, 10.566, 3.8], [7.28, 0.703, 7.69], [4.648, 5.926, 12.923], [10.715, 6.248, 9.189], [4.613, 11.892, 2.902], [0.271, 0.047, 8.91], [5.317, 1.51, 5.008], [5.544, 3.399, 10.285], [7.783, 4.624, 7.319], [9.966, 2.244, 5.768], [7.309, 8.025, 12.809], [7.231, 11.184, 1.164], [10.643, 6.449, 12.745], [2.316, 12.763, 5.344], [7.841, 12.92, 4.159], [9.791, 10.703, 12.177], [1.097, 6.463, 3.119], [8.578, 4.406, 10.872], [2.854, 1.166, 11.123], [4.227, 9.191, 0.724], [5.532, 11.643, 6.346], [10.45, 1.265, 9.304], [11.377, 5.427, 2.485], [3.253, 1.817, 7.975], [10.017, 8.719, 4.289], [6.854, 11.257, 10.848], [10.382, 0.983, 12.55], [3.032, 9.601, 5.241], [2.476, 4.576, 10.217], [0.571, 5.07, 0.133], [7.514, 2.094, 0.397], [10.129, 12.147, 6.809], [4.277, 8.745, 10.898], [0.389, 2.976, 3.079], [3.321, 3.941, 2.016], [12.199, 3.835, 11.076], [10.2, 2.069, 2.422], [0.103, 10.439, 7.129], [0.415, 9.764, 0.415]], "Si": [[3.981, 11.479, 4.896], [1.332, 4.615, 2.134], [5.604, 10.157, 2.071], [1.296, 10.875, 5.406], [3.54, 2.759, 9.881], [2.371, 0.339, 9.224], [7.138, 6.194, 6.008], [6.576, 13.431, 5.824], [5.179, 7.98, 12.665], [0.896, 11.453, 8.847], [10.57, 5.194, 11.029]]}}, "structure_relaxed_by_dft": {"cubic_cell_side_angstrom": 13.453, "positions_angstrom": {"As": [[10.209, 12.385, 4.492], [9.373, 9.003, 6.382], [4.65, 6.876, 3.234], [1.005, 11.454, 12.263], [2.552, 2.086, 3.033], [6.33, 8.513, 3.787], [10.397, 4.918, 0.59], [4.984, 7.247, 9.333], [13.033, 6.9, 1.423], [8.904, 11.788, 10.245], [10.919, 7.326, 5.729], [11.003, 1.303, 4.216], [6.971, 8.162, 6.777], [6.65, 4.437, 3.11], [0.366, 13.182, 1.725], [8.716, 0.862, 10.738], [12.412, 3.52, 13.189], [8.313, 7.433, 2.832], [9.049, 0.64, 0.865], [8.651, 5.495, 4.271], [5.094, 5.143, 4.897], [7.178, 1.955, 3.481], [7.344, 7.96, 9.234], [1.323, 10.839, 2.109]], "Ge": [[7.641, 10.315, 12.614], [4.615, 5.341, 10.903], [9.505, 0.851, 7.295], [8.385, 5.789, 9.13]], "S": [[13.006, 12.994, 13.121], [2.878, 11.812, 9.135], [2.353, 0.716, 1.251], [5.923, 1.314, 1.665], [13.21, 10.694, 10.495], [13.272, 10.267, 3.81], [7.441, 0.164, 7.778], [4.733, 5.973, 13.072], [10.618, 6.29, 9.041], [4.667, 11.707, 2.989], [0.278, 0.191, 8.548], [5.66, 1.363, 5.052], [5.483, 3.275, 10.673], [7.494, 4.481, 7.563], [9.581, 2.39, 5.672], [7.267, 8.109, 12.72], [7.263, 11.155, 1.179], [10.804, 6.674, 12.643], [2.151, 12.577, 5.139], [7.961, 12.139, 4.447], [9.741, 10.855, 12.162], [1.326, 6.669, 2.895], [8.613, 4.547, 11.01], [2.53, 1.255, 11.157], [4.188, 9.353, 0.646], [5.301, 11.591, 6.494], [10.313, 1.554, 9.228], [11.506, 5.595, 2.425], [3.412, 1.862, 8.103], [9.993, 8.685, 4.173], [6.738, 11.382, 10.876], [10.214, 1.155, 12.438], [2.948, 9.423, 5.288], [2.54, 4.683, 10.261], [0.604, 5.183, 0.129], [7.322, 2.031, 0.34], [10.757, 12.569, 6.65], [4.209, 8.686, 10.9], [0.488, 3.152, 3.093], [3.452, 3.906, 1.925], [12.195, 3.949, 11.015], [10.478, 2.004, 2.13], [0.107, 10.294, 7.222], [0.407, 9.823, 0.304]], "Si": [[3.891, 11.296, 4.926], [1.523, 4.705, 2.113], [5.677, 10.015, 2.076], [1.205, 10.665, 5.405], [3.505, 2.801, 10.043], [2.296, 0.426, 9.206], [7.072, 5.91, 5.988], [6.659, 13.113, 5.842], [5.135, 8.031, 12.711], [0.783, 11.584, 8.812], [10.589, 5.367, 10.94]]}}, "run_times": ["a learned potential's quench at 0.5 K/ps in LAMMPS, 4 melts to a run, 4 runs (400 atoms): 4,575 to 6,637 s each on 4 vCPUs (AMD EPYC, Intel Xeon).", "a learned potential's quench of 6 small cells in LAMMPS (83 atoms): 276 s on 4 vCPUs (AMD EPYC).", "r²SCAN-D3 relaxation, 6 runs (77 to 83 atoms): 72 to 190 s each on 16 vCPUs (AMD EPYC).", "r²SCAN-D3 single point, 6 runs (77 to 83 atoms): 7 to 17 s each on 16 vCPUs (AMD EPYC, Intel Xeon).", "HSE06 single point, 6 runs (77 to 83 atoms): 19 to 45 s each on 16 vCPUs (AMD EPYC, Intel Xeon)."]}